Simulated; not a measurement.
{"formula": "LuY7O12", "space_group": "I2_12_12_1", "property": "Raman spectrum", "method": {"name": "harmonic modes at Γ, from force constants, Born charges and Raman tensors by perturbation theory in r²SCAN, with Placzek's formula for a powder's areas at 532 nm and 300 K, off resonance", "program": "The DFT code, with our own scripts for the modes, their symmetries and their areas", "known_error": "In our tests on 40 insulators, half of 110 measured Raman lines were met within 1.4%, and nine in ten within 7%; the line of largest area was the one that is measured strongest in 8 of 10 crystals (whose spectra we took from memory), and no efficiency was set against a measured one."}, "notes": ["Strongest means of largest area. Widths aren't calculated, and a narrow line may stand taller.", "Only a few kinds of bond are examined in naming a mode's motion, so it may also stretch others.", "The remaining notes are on the crystal's structure and ground state.", "The gap in r²SCAN is typically 20 to 30% too narrow, by our tests."], "caution": "Some of these results are doubtful; see the notes after them.", "structure": {"cell": {"a": 10.577, "b": 10.575, "c": 10.584}, "sites": [["Lu", "4a", 0.033, 0, 0.25], ["Y", "4a", 0.5325, 0, 0.25], ["Y", "4b", 0.25, 0.0313, 0], ["Y", "4b", 0.25, 0.5325, 0], ["Y", "4c", 0, 0.25, 0.4664], ["Y", "4c", 0, 0.25, 0.9685], ["Y", "8d", 0.2485, 0.2502, 0.2491], ["O", "8d", 0.1069, 0.1487, 0.1215], ["O", "8d", 0.1101, 0.3478, 0.6199], ["O", "8d", 0.1181, 0.3929, 0.3466], ["O", "8d", 0.1205, 0.1093, 0.8487], ["O", "8d", 0.1512, 0.1199, 0.3894], ["O", "8d", 0.1518, 0.3796, 0.8912]], "relaxed_in": "r²SCAN", "starting_structure": "a guess, made by putting other elements into another crystal's structure, and relaxing or resizing it with learned potentials"}, "values": {"lines_allowed_by_symmetry": 117, "strongest_line_cm-1": 376, "strongest_line_percent_of_area": 22, "strongest_line_efficiency_1e-9_per_cm_per_sr": 44, "total_efficiency_1e-9_per_cm_per_sr": 200, "lines": [{"frequency_cm-1": 104, "symmetry": "B1", "area_percent_of_strongest": "<1", "kinetic_energy_and_motion": "Lu 66%, Y 28%"}, {"frequency_cm-1": 105, "symmetry": "A", "area_percent_of_strongest": "<1", "kinetic_energy_and_motion": "Y 56%, Lu 38%"}, {"frequency_cm-1": 112, "symmetry": "B2", "area_percent_of_strongest": 2, "kinetic_energy_and_motion": "Lu 62%, Y 32%"}, {"frequency_cm-1": 117, "symmetry": "B3", "area_percent_of_strongest": "<1", "kinetic_energy_and_motion": "Y 88%"}, {"frequency_cm-1": 117, "symmetry": "A", "area_percent_of_strongest": 1, "kinetic_energy_and_motion": "Y 66%, Lu 27%"}, {"frequency_cm-1": 118, "symmetry": "B1", "area_percent_of_strongest": 2, "kinetic_energy_and_motion": "Y 50%, Lu 44%"}, {"frequency_cm-1": 119, "symmetry": "B3", "area_percent_of_strongest": "<1", "kinetic_energy_and_motion": "Y 49%, Lu 45%"}, {"frequency_cm-1": 120, "symmetry": "B2", "area_percent_of_strongest": "<1", "kinetic_energy_and_motion": "Y 85%"}, {"frequency_cm-1": 125, "symmetry": "B1", "area_percent_of_strongest": "<1", "kinetic_energy_and_motion": "Y 79%"}, {"frequency_cm-1": 129, "symmetry": "A", "area_percent_of_strongest": "<1", "kinetic_energy_and_motion": "Y 92%"}, {"frequency_cm-1": 130, "symmetry": "B3", "area_percent_of_strongest": 3, "kinetic_energy_and_motion": "Y 89%"}, {"frequency_cm-1": 131, "symmetry": "B2", "area_percent_of_strongest": "<1", "kinetic_energy_and_motion": "Y 71%, Lu 21%"}, {"frequency_cm-1": 142, "symmetry": "B2", "area_percent_of_strongest": "<1", "kinetic_energy_and_motion": "Y 52%, Lu 43%"}, {"frequency_cm-1": 149, "symmetry": "A", "area_percent_of_strongest": 12, "kinetic_energy_and_motion": "Y 78%"}, {"frequency_cm-1": 152, "symmetry": "B2", "area_percent_of_strongest": "<1", "kinetic_energy_and_motion": "Y 75%, Lu 20%"}, {"frequency_cm-1": 153, "symmetry": "B1", "area_percent_of_strongest": "<1", "kinetic_energy_and_motion": "Y 91%"}, {"frequency_cm-1": 155, "symmetry": "B3", "area_percent_of_strongest": "<1", "kinetic_energy_and_motion": "Y 93%"}, {"frequency_cm-1": 159, "symmetry": "B1", "area_percent_of_strongest": "<1", "kinetic_energy_and_motion": "Y 83%"}, {"frequency_cm-1": 161, "symmetry": "B2", "area_percent_of_strongest": "<1", "kinetic_energy_and_motion": "Y 86%"}, {"frequency_cm-1": 163, "symmetry": "B3", "area_percent_of_strongest": "<1", "kinetic_energy_and_motion": "Y 80%"}, {"frequency_cm-1": 170, "symmetry": "B3", "area_percent_of_strongest": "<1", "kinetic_energy_and_motion": "Y 92%"}, {"frequency_cm-1": 177, "symmetry": "B2", "area_percent_of_strongest": "<1", "kinetic_energy_and_motion": "Y 94%"}, {"frequency_cm-1": 177, "symmetry": "B1", "area_percent_of_strongest": "<1", "kinetic_energy_and_motion": "Y 95%"}, {"frequency_cm-1": 180, "symmetry": "B1", "area_percent_of_strongest": "<1", "kinetic_energy_and_motion": "Y 92%"}, {"frequency_cm-1": 180, "symmetry": "A", "area_percent_of_strongest": 3, "kinetic_energy_and_motion": "Y 78%"}, {"frequency_cm-1": 182, "symmetry": "B3", "area_percent_of_strongest": "<1", "kinetic_energy_and_motion": "Y 92%"}, {"frequency_cm-1": 187, "symmetry": "B2", "area_percent_of_strongest": "<1", "kinetic_energy_and_motion": "Y 92%"}, {"frequency_cm-1": 189, "symmetry": "B1", "area_percent_of_strongest": "<1", "kinetic_energy_and_motion": "Y 86%"}, {"frequency_cm-1": 193, "symmetry": "B3", "area_percent_of_strongest": "<1", "kinetic_energy_and_motion": "Y 91%"}, {"frequency_cm-1": 195, "symmetry": "A", "area_percent_of_strongest": "<1", "kinetic_energy_and_motion": "Y 90%"}, {"frequency_cm-1": 211, "symmetry": "B1", "area_percent_of_strongest": "<1", "kinetic_energy_and_motion": "Y 70%, Lu 19%"}, {"frequency_cm-1": 223, "symmetry": "B3", "area_percent_of_strongest": "<1", "kinetic_energy_and_motion": "Y 82%"}, {"frequency_cm-1": 224, "symmetry": "A", "area_percent_of_strongest": "<1", "kinetic_energy_and_motion": "Y 86%"}, {"frequency_cm-1": 227, "symmetry": "B1", "area_percent_of_strongest": "<1", "kinetic_energy_and_motion": "Y 79%"}, {"frequency_cm-1": 229, "symmetry": "B2", "area_percent_of_strongest": "<1", "kinetic_energy_and_motion": "Y 82%"}, {"frequency_cm-1": 234, "symmetry": "A", "area_percent_of_strongest": "<1", "kinetic_energy_and_motion": "Y 88%"}, {"frequency_cm-1": 235, "symmetry": "B2", "area_percent_of_strongest": "<1", "kinetic_energy_and_motion": "Y 88%"}, {"frequency_cm-1": 236, "symmetry": "B3", "area_percent_of_strongest": "<1", "kinetic_energy_and_motion": "Y 81%, O 19%"}, {"frequency_cm-1": 236, "symmetry": "B1", "area_percent_of_strongest": "<1", "kinetic_energy_and_motion": "Y 85%"}, {"frequency_cm-1": 240, "symmetry": "A", "area_percent_of_strongest": "<1", "kinetic_energy_and_motion": "Y 89%"}, {"frequency_cm-1": 241, "symmetry": "B2", "area_percent_of_strongest": "<1", "kinetic_energy_and_motion": "Y 82%, O 18%"}, {"frequency_cm-1": 241, "symmetry": "B3", "area_percent_of_strongest": "<1", "kinetic_energy_and_motion": "Y 88%"}, {"frequency_cm-1": 283, "symmetry": "B2", "area_percent_of_strongest": "<1", "kinetic_energy_and_motion": "O 48%, Y 47%"}, {"frequency_cm-1": 284, "symmetry": "B1", "area_percent_of_strongest": "<1", "kinetic_energy_and_motion": "O 61%, Y 36%"}, {"frequency_cm-1": 291, "symmetry": "B3", "area_percent_of_strongest": "<1", "kinetic_energy_and_motion": "Y 70%, O 27%"}, {"frequency_cm-1": 293, "symmetry": "B2", "area_percent_of_strongest": "<1", "kinetic_energy_and_motion": "Y 55%, O 44%"}, {"frequency_cm-1": 293, "symmetry": "B1", "area_percent_of_strongest": "<1", "kinetic_energy_and_motion": "Y 70%, O 29%"}, {"frequency_cm-1": 295, "symmetry": "B3", "area_percent_of_strongest": "<1", "kinetic_energy_and_motion": "O 56%, Y 44%; stretches Y–O"}, {"frequency_cm-1": 309, "symmetry": "A", "area_percent_of_strongest": "<1", "kinetic_energy_and_motion": "O 93%; stretches Y–O"}, {"frequency_cm-1": 309, "symmetry": "B3", "area_percent_of_strongest": 1, "kinetic_energy_and_motion": "O 90%"}, {"frequency_cm-1": 313, "symmetry": "B2", "area_percent_of_strongest": 1, "kinetic_energy_and_motion": "O 90%; stretches Y–O"}, {"frequency_cm-1": 315, "symmetry": "B1", "area_percent_of_strongest": "<1", "kinetic_energy_and_motion": "O 92%; stretches Y–O"}, {"frequency_cm-1": 315, "symmetry": "B3", "area_percent_of_strongest": "<1", "kinetic_energy_and_motion": "O 83%, Y 17%; stretches Y–O"}, {"frequency_cm-1": 316, "symmetry": "B1", "area_percent_of_strongest": 1, "kinetic_energy_and_motion": "O 92%"}, {"frequency_cm-1": 319, "symmetry": "B2", "area_percent_of_strongest": "<1", "kinetic_energy_and_motion": "O 83%, Y 16%; stretches Y–O"}, {"frequency_cm-1": 319, "symmetry": "B1", "area_percent_of_strongest": "<1", "kinetic_energy_and_motion": "O 83%, Y 17%; stretches Y–O"}, {"frequency_cm-1": 320, "symmetry": "B2", "area_percent_of_strongest": "<1", "kinetic_energy_and_motion": "O 95%; stretches Y–O"}, {"frequency_cm-1": 324, "symmetry": "A", "area_percent_of_strongest": 9, "kinetic_energy_and_motion": "O 98%"}, {"frequency_cm-1": 324, "symmetry": "B1", "area_percent_of_strongest": "<1", "kinetic_energy_and_motion": "O 92%; stretches Y–O"}, {"frequency_cm-1": 324, "symmetry": "B3", "area_percent_of_strongest": 1, "kinetic_energy_and_motion": "O 94%; stretches Y–O"}, {"frequency_cm-1": 328, "symmetry": "B2", "area_percent_of_strongest": "<1", "kinetic_energy_and_motion": "O 88%; stretches Y–O"}, {"frequency_cm-1": 330, "symmetry": "A", "area_percent_of_strongest": 6, "kinetic_energy_and_motion": "O 97%; stretches Y–O"}, {"frequency_cm-1": 330, "symmetry": "B3", "area_percent_of_strongest": "<1", "kinetic_energy_and_motion": "O 90%; stretches Y–O"}, {"frequency_cm-1": 347, "symmetry": "B3", "area_percent_of_strongest": "<1", "kinetic_energy_and_motion": "O 95%; stretches Y–O"}, {"frequency_cm-1": 347, "symmetry": "B1", "area_percent_of_strongest": "<1", "kinetic_energy_and_motion": "O 95%"}, {"frequency_cm-1": 348, "symmetry": "B2", "area_percent_of_strongest": "<1", "kinetic_energy_and_motion": "O 97%; stretches Y–O"}, {"frequency_cm-1": 349, "symmetry": "B1", "area_percent_of_strongest": "<1", "kinetic_energy_and_motion": "O 96%"}, {"frequency_cm-1": 349, "symmetry": "B2", "area_percent_of_strongest": "<1", "kinetic_energy_and_motion": "O 96%; stretches Y–O"}, {"frequency_cm-1": 350, "symmetry": "B3", "area_percent_of_strongest": "<1", "kinetic_energy_and_motion": "O 96%; stretches Y–O"}, {"frequency_cm-1": 353, "symmetry": "A", "area_percent_of_strongest": "<1", "kinetic_energy_and_motion": "O 96%; stretches Y–O"}, {"frequency_cm-1": 356, "symmetry": "A", "area_percent_of_strongest": "<1", "kinetic_energy_and_motion": "O 95%; stretches Y–O"}, {"frequency_cm-1": 359, "symmetry": "A", "area_percent_of_strongest": "<1", "kinetic_energy_and_motion": "O 94%; stretches Y–O"}, {"frequency_cm-1": 361, "symmetry": "B3", "area_percent_of_strongest": "<1", "kinetic_energy_and_motion": "O 89%; stretches Y–O"}, {"frequency_cm-1": 362, "symmetry": "B2", "area_percent_of_strongest": "<1", "kinetic_energy_and_motion": "O 89%; stretches Y–O"}, {"frequency_cm-1": 365, "symmetry": "B1", "area_percent_of_strongest": "<1", "kinetic_energy_and_motion": "O 88%; stretches Y–O"}, {"frequency_cm-1": 376, "symmetry": "B1", "area_percent_of_strongest": 100, "kinetic_energy_and_motion": "O 92%; stretches Y–O"}, {"frequency_cm-1": 377, "symmetry": "B2", "area_percent_of_strongest": 99, "kinetic_energy_and_motion": "O 94%; stretches Y–O"}, {"frequency_cm-1": 378, "symmetry": "A", "area_percent_of_strongest": 10, "kinetic_energy_and_motion": "O 94%; stretches Y–O"}, {"frequency_cm-1": 380, "symmetry": "B3", "area_percent_of_strongest": 98, "kinetic_energy_and_motion": "O 92%; stretches Y–O"}, {"frequency_cm-1": 382, "symmetry": "A", "area_percent_of_strongest": 11, "kinetic_energy_and_motion": "O 93%; stretches Y–O"}, {"frequency_cm-1": 390, "symmetry": "A", "area_percent_of_strongest": "<1", "kinetic_energy_and_motion": "O 92%; stretches Y–O"}, {"frequency_cm-1": 396, "symmetry": "A", "area_percent_of_strongest": "<1", "kinetic_energy_and_motion": "O 92%; stretches Y–O"}, {"frequency_cm-1": 396, "symmetry": "B2", "area_percent_of_strongest": "<1", "kinetic_energy_and_motion": "O 94%; stretches Y–O"}, {"frequency_cm-1": 397, "symmetry": "B1", "area_percent_of_strongest": 2, "kinetic_energy_and_motion": "O 95%; stretches Y–O"}, {"frequency_cm-1": 397, "symmetry": "B3", "area_percent_of_strongest": "<1", "kinetic_energy_and_motion": "O 95%; stretches Y–O"}, {"frequency_cm-1": 409, "symmetry": "B2", "area_percent_of_strongest": "<1", "kinetic_energy_and_motion": "O 98%"}, {"frequency_cm-1": 410, "symmetry": "B1", "area_percent_of_strongest": "<1", "kinetic_energy_and_motion": "O 98%; stretches Y–O"}, {"frequency_cm-1": 412, "symmetry": "B3", "area_percent_of_strongest": "<1", "kinetic_energy_and_motion": "O 98%; stretches Y–O"}, {"frequency_cm-1": 424, "symmetry": "A", "area_percent_of_strongest": 4, "kinetic_energy_and_motion": "O 96%; stretches Y–O"}, {"frequency_cm-1": 434, "symmetry": "B3", "area_percent_of_strongest": "<1", "kinetic_energy_and_motion": "O 96%; stretches Y–O"}, {"frequency_cm-1": 435, "symmetry": "B2", "area_percent_of_strongest": "<1", "kinetic_energy_and_motion": "O 96%; stretches Y–O"}, {"frequency_cm-1": 436, "symmetry": "B1", "area_percent_of_strongest": "<1", "kinetic_energy_and_motion": "O 96%; stretches Y–O"}, {"frequency_cm-1": 440, "symmetry": "A", "area_percent_of_strongest": "<1", "kinetic_energy_and_motion": "O 95%; stretches Y–O"}, {"frequency_cm-1": 453, "symmetry": "B2", "area_percent_of_strongest": "<1", "kinetic_energy_and_motion": "O 98%; stretches Y–O"}, {"frequency_cm-1": 454, "symmetry": "B1", "area_percent_of_strongest": "<1", "kinetic_energy_and_motion": "O 98%; stretches Y–O"}, {"frequency_cm-1": 459, "symmetry": "B3", "area_percent_of_strongest": "<1", "kinetic_energy_and_motion": "O 98%; stretches Y–O"}, {"frequency_cm-1": 465, "symmetry": "B1", "area_percent_of_strongest": 9, "kinetic_energy_and_motion": "O 99%; stretches Y–O"}, {"frequency_cm-1": 466, "symmetry": "B2", "area_percent_of_strongest": 9, "kinetic_energy_and_motion": "O 99%; stretches Y–O"}, {"frequency_cm-1": 466, "symmetry": "B3", "area_percent_of_strongest": 11, "kinetic_energy_and_motion": "O 99%; stretches Y–O"}, {"frequency_cm-1": 482, "symmetry": "B3", "area_percent_of_strongest": "<1", "kinetic_energy_and_motion": "O 99%; stretches Y–O"}, {"frequency_cm-1": 483, "symmetry": "B2", "area_percent_of_strongest": "<1", "kinetic_energy_and_motion": "O 99%; stretches Y–O"}, {"frequency_cm-1": 485, "symmetry": "B1", "area_percent_of_strongest": "<1", "kinetic_energy_and_motion": "O 99%; stretches Y–O"}, {"frequency_cm-1": 513, "symmetry": "A", "area_percent_of_strongest": "<1", "kinetic_energy_and_motion": "O 95%; stretches Y–O"}, {"frequency_cm-1": 528, "symmetry": "B2", "area_percent_of_strongest": "<1", "kinetic_energy_and_motion": "O 95%; stretches Y–O"}, {"frequency_cm-1": 531, "symmetry": "B1", "area_percent_of_strongest": "<1", "kinetic_energy_and_motion": "O 95%; stretches Y–O"}, {"frequency_cm-1": 533, "symmetry": "B3", "area_percent_of_strongest": "<1", "kinetic_energy_and_motion": "O 95%; stretches Y–O"}, {"frequency_cm-1": 556, "symmetry": "B1", "area_percent_of_strongest": "<1", "kinetic_energy_and_motion": "O 95%; stretches Y–O"}, {"frequency_cm-1": 559, "symmetry": "B3", "area_percent_of_strongest": "<1", "kinetic_energy_and_motion": "O 94%; stretches Y–O"}, {"frequency_cm-1": 560, "symmetry": "B2", "area_percent_of_strongest": "<1", "kinetic_energy_and_motion": "O 94%; stretches Y–O"}, {"frequency_cm-1": 565, "symmetry": "A", "area_percent_of_strongest": "<1", "kinetic_energy_and_motion": "O 100%; stretches Y–O"}, {"frequency_cm-1": 571, "symmetry": "A", "area_percent_of_strongest": 3, "kinetic_energy_and_motion": "O 100%; stretches Y–O"}, {"frequency_cm-1": 573, "symmetry": "A", "area_percent_of_strongest": 2, "kinetic_energy_and_motion": "O 100%; stretches Y–O"}, {"frequency_cm-1": 586, "symmetry": "A", "area_percent_of_strongest": 1, "kinetic_energy_and_motion": "O 95%; stretches Y–O"}, {"frequency_cm-1": 588, "symmetry": "A", "area_percent_of_strongest": "<1", "kinetic_energy_and_motion": "O 95%; stretches Y–O"}, {"frequency_cm-1": 593, "symmetry": "B1", "area_percent_of_strongest": 7, "kinetic_energy_and_motion": "O 96%; stretches Y–O"}, {"frequency_cm-1": 593, "symmetry": "B3", "area_percent_of_strongest": 7, "kinetic_energy_and_motion": "O 96%; stretches Y–O"}, {"frequency_cm-1": 596, "symmetry": "B2", "area_percent_of_strongest": 7, "kinetic_energy_and_motion": "O 96%; stretches Y–O"}], "optical_modes_by_where_symmetry_allows_them": {"Raman": "27A", "Raman and infrared": "30B1 + 30B2 + 30B3"}, "mean_electronic_permittivity": 3.76}, "ground_state": {"method": "r²SCAN", "program": "dft", "energy_above_hull_meV_per_atom": 1, "magnetic_order": "none"}, "notes_on_the_results": {"notes": ["The line at 377 cm⁻¹ is 99% as strong as the strongest, so a small error could make them change places.", "A spectrum might not resolve the strongest and the line at 376.8 cm⁻¹. As one line, they would have an efficiency of 87.6 × 10⁻⁹ per cm and steradian, but only vibrations that symmetry makes equal count as one line here.", "In the vibration at 376 cm⁻¹, with the largest move of an atom taken as 0.1 Å, the first-order changes of length include −0.05 to +0.05 Å for Lu–O (2.21 to 2.31 Å long, and changing most at 2.22) and −0.11 to +0.11 Å for Y–O (2.24 to 2.34 Å long, and changing most at 2.26).", "For the three strongest lines, the sites with at least 15% of the kinetic energy are: O4 (28%), O3 (21%) and O2 (15%) in the B1 line at 376 cm⁻¹; O1 (23%), O5 (17%), O2 (16%), O6 (16%) and O4 (16%) in the B2 line at 377 cm⁻¹; O6 (23%), O5 (21%) and O4 (16%) in the B3 line at 380 cm⁻¹. An element's sites are numbered in the structure's order.", "Polar modes are given at their transverse frequencies, with only the Raman area that is scattered within about 15 cm⁻¹ of those. Their longitudinal and oblique waves scatter at other frequencies, up to 622 cm⁻¹, and are left out of the lines, the total and the shares.", "A separate calculation of its harmonic spectrum, by frozen waves, found no imaginary mode at its own wavevectors."]}, "run_times": {"this_property": ["r²SCAN DFPT Γ-point phonons, permittivity and Born charges with their ground state (40 atoms, 3×3×3 k-mesh, further k-points of its own for the field's response): 5.7 min on 16 vCPUs (AMD EPYC).", "r²SCAN DFPT Raman tensors and χ⁽²⁾ with their ground state (40 atoms, 2×2×2 k-mesh, further k-points of its own for the field's response): 92 s on 16 vCPUs (AMD EPYC).", "Together these used 1.9 vCPU-hours."]}}